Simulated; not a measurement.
{"material": "Pm-3m CsPbCl₃(100) on Cmc2₁ SrBi₂Ta₂O₉(100)", "family": "junctions of semiconductors and insulators", "design": {"substrate": "SrBi2Ta2O9", "film": "CsPbCl3", "fit": 1}, "method": "One abrupt interface between two stoichiometric slabs in vacuum, at 0 K, with the film strained to the substrate. Indices are on the axes of each space group's standard setting. Each crystal was relaxed beforehand in r²SCAN+rVV10 in VASP. The learned potential PET-MAD ranked its faces and endings, and with D3 chose the arrangement, and but for magnetic metals and some other magnets set the film's thinning and inner displacements and each slab's far face, which DFT holds as they are. r²SCAN+rVV10 in our DFT code (PAW, 480 eV, dipole correction) relaxed up to 6 Å on each side of the interface, and the same atoms of each slab alone, for up to three pairs of endings. The values are those of the pair with the highest work of separation less the cost of its two cuts, which is the potential's less what the bare slabs gain in DFT. Band edges are those of the unstrained bulk crystals in HSE06, plus any spin–orbit shift, lined up by the atoms' potentials in each slab's middle, and followed to the interface along any field there. The spin–orbit shifts of SrBi₂Ta₂O₉ and CsPbCl₃ are HSE06's own, on that build. They're how far the whole zone's edges move, against the mean potential, when the coupling is turned on.", "check_against_measurements": {"summary": "The valence offsets were compared with published measurements on 103 pairs, whatever face was measured, and the conduction offsets on 40, many of them derived from measured gaps. They were 0.91 and 0.93 eV off (root mean square). Half of the valence offsets were within 0.38 eV, but 19 missed by over 1 eV, and the worst by 3.9 eV. Sorted afterwards, those with a face that is said to be made neutral by a partly filled plane, or with a warning of a field, did no better than predicting no change, and those with a gap of over 6 eV were about 1.2 eV off. The work and the dipole are unchecked. About a fifth of the library was added after this comparison: most of its magnets, ordered alloys and semimetals, every crystal of over 24 atoms, and those with Pr, Nd or a noble gas.", "properties": {"valence offset": {"bar": "missed, with a mean error in a change of 0.92 eV, against a bar of 0.35 and 1.76 for predicting no change", "least_change_taken_as_resolved": "0.95 eV"}, "conduction offset": {"bar": "missed, with a mean error in a change of 0.70 eV, against a bar of 0.35 and 1.42 for predicting no change", "least_change_taken_as_resolved": "0.95 eV"}}}, "known_limit": "Our DFT code often warns that a k-mesh, which is shifted off Γ, lacks the crystal's symmetry. For 107 bulk crystals with that warning, the HSE06 gaps were within 0.1 eV of VASP's. Its effect on the slabs is untested.", "warnings": ["Only those faces of SrBi₂Ta₂O₉ that have small cells were tried, so it may have one of lower energy.", "Nothing tests how far the two crystals would react in time, or whether this interface could be grown. Other faces, endings or oxygen contents can give very different values."], "caution": "Some of these results are doubtful; see the notes after them.", "substrate": {"formula": "SrBi2Ta2O9", "space_group": "Cmc2_1", "lattice_lengths_A": [24.755, 5.533, 5.518], "face": "(100)", "cells_in_the_ending": 1, "outer_planes_before_relaxing": "O₂, Bi₂ at 1.3 Å, O₂ at 2.3 Å (the cut goes through a plane of O₄, and leaves it partly filled, with O₂)", "on_the_relaxed_bare_face": "each element's outermost atom lies at a depth of 0.0 Å for O, 1.1 Å for Bi, 4.2 Å for Ta and 6.3 Å for Sr", "hse06_gap_eV": 3.74, "r2scan_rvv10_gap_without_spin_orbit_coupling_eV": 2.9, "spin_orbit_coupling_included": true, "bare_ionisation_energy_eV": null, "bare_electron_affinity_eV": null}, "film": {"formula": "CsPbCl3", "space_group": "Pm-3m", "lattice_lengths_A": [5.625, 5.625, 5.625], "face": "(100)", "cells_in_the_ending": 1, "outer_planes_before_relaxing": "PbCl₂, CsCl at 2.8 Å", "on_the_relaxed_bare_face": "each element's outermost atom lies at a depth of 0.0 Å for Pb, 0.4 Å for Cl and 2.8 Å for Cs", "note": "The lattice lengths are the unstrained crystal's, and the bare levels the strained film's.", "hse06_gap_eV": 1.34, "r2scan_rvv10_gap_without_spin_orbit_coupling_eV": 2.31, "spin_orbit_coupling_included": true, "bare_ionisation_energy_eV": 4.85, "bare_electron_affinity_eV": 3.51}, "fit": "1 cell of CsPbCl₃(100) on 1 of SrBi₂Ta₂O₉(100), with [001] along [001], in 30.5 Å² and 76 atoms; the film is strained by −1.6% and −1.9% in the plane and +0.8% along its normal", "values": {"valence_offset_eV": 2.44, "conduction_offset_eV": 0.04, "work_of_separation_J_per_m2": null, "shortest_distance_across_A": 2.35, "interface_dipole_eV": null, "alignment": "between types I and II, as the two conduction edges are nearly level"}, "standard_errors": {}, "definitions": {"valence_offset_eV": "The film's valence edge less the substrate's.", "conduction_offset_eV": "The film's conduction edge less the substrate's.", "work_of_separation_J_per_m2": "The energy to part the interface into two relaxed slabs, with the film still strained.", "shortest_distance_across_A": "The shortest distance between an atom of the substrate and one of the film.", "interface_dipole_eV": "How far joining raises the film's levels against the substrate's, from where a common vacuum level puts them."}, "search": ["SrBi₂Ta₂O₉ ends, before relaxing and in one cell of its face, in O₂, Bi₂ at 1.3 Å, O₂ at 2.3 Å (the cut goes through a plane of O₄, and leaves it partly filled, with O₂)", "CsPbCl₃ ends, before relaxing and in one cell of its face, in PbCl₂, CsCl at 2.8 Å"], "other_endings": null, "bonding": "shortest distance across 2.35 Å (Pb–O, the film's atom first); contacts within 1.17 times their covalent radii and 0.7 Å of both atoms' shortest: Pb–O 6.6 per nm² at 2.35 Å, Cl–Bi 3.3 per nm² at 2.87 Å", "structure": {"cell_A": [[5.518, 0.0, 0.0], [0.0, 5.533, 0.0], [0.0, 0.0, 60.48]], "symbols": "O O Bi Bi O O Ta Ta O O O O Sr Sr O O O O O O Ta Ta O O Bi Bi O O O O Bi Bi O O Ta Ta O O O O Sr Sr O O O O Ta Ta O O O O Bi Bi O O Cs Cl Pb Cl Cl Cs Cl Pb Cl Cl Cs Cl Pb Cl Cl Cs Cl Pb Cl Cl", "substrate_atoms": 56, "positions_from_the_learned_potential_A": [[1.39, 0.34, 6.99], [4.15, 5.21, 6.99], [5.3, 0.95, 8.1], [2.54, 4.6, 8.09], [2.87, 0.78, 9.4], [0.11, 4.76, 9.4], [2.83, 1.35, 11.2], [0.07, 4.18, 11.2], [4.29, 2.71, 11.14], [1.53, 2.82, 11.15], [1.44, 0.04, 11.66], [4.2, 5.49, 11.66], [2.79, 4.14, 13.28], [0.03, 1.39, 13.28], [0.13, 3.92, 13.28], [2.89, 1.61, 13.28], [4.17, 5.45, 14.99], [1.41, 0.08, 14.99], [1.6, 2.88, 15.38], [4.36, 2.65, 15.38], [0.07, 4.16, 15.38], [2.83, 1.37, 15.38], [0.15, 4.5, 17.23], [2.91, 1.03, 17.23], [2.55, 4.32, 18.22], [5.3, 1.22, 18.22], [1.3, 2.82, 19.44], [4.06, 2.71, 19.44], [4.06, 5.48, 19.5], [1.3, 0.05, 19.5], [5.3, 3.98, 20.71], [2.55, 1.55, 20.71], [2.91, 3.8, 21.71], [0.15, 1.73, 21.71], [2.83, 4.14, 23.56], [0.07, 1.39, 23.56], [4.36, 5.42, 23.56], [1.6, 0.12, 23.56], [1.41, 2.85, 23.94], [4.17, 2.68, 23.94], [2.79, 1.37, 25.66], [0.03, 4.16, 25.66], [0.13, 1.16, 25.66], [2.89, 4.38, 25.66], [4.21, 2.73, 27.29], [1.43, 2.81, 27.29], [0.08, 1.4, 27.74], [2.84, 4.11, 27.73], [1.52, 0.04, 27.8], [4.29, 5.48, 27.8], [0.09, 1.95, 29.56], [2.85, 3.57, 29.53], [2.89, 2.02, 31.19], [0.13, 4.0, 30.35], [4.32, 3.36, 31.85], [1.44, 3.33, 31.85], [2.9, 4.33, 52.96], [0.12, 1.56, 53.49], [0.14, 1.57, 50.69], [0.13, 4.34, 50.54], [2.9, 1.55, 50.55], [2.91, 4.33, 47.76], [0.15, 1.56, 47.76], [0.15, 1.56, 44.93], [0.15, 4.33, 44.93], [2.91, 1.56, 44.93], [2.91, 4.33, 42.09], [0.15, 1.56, 42.09], [0.15, 1.56, 39.26], [0.15, 4.33, 39.26], [2.91, 1.56, 39.26], [2.89, 4.6, 36.62], [0.13, 1.27, 36.47], [0.12, 2.94, 33.75], [0.13, 0.46, 32.6], [2.89, 1.84, 34.14]], "relaxed_positions_A": [[1.39, 0.34, 6.99], [4.15, 5.21, 6.99], [5.3, 0.95, 8.1], [2.54, 4.6, 8.09], [2.87, 0.78, 9.4], [0.11, 4.76, 9.4], [2.83, 1.35, 11.2], [0.07, 4.18, 11.2], [4.29, 2.71, 11.14], [1.53, 2.82, 11.15], [1.44, 0.04, 11.66], [4.2, 5.49, 11.66], [2.79, 4.14, 13.28], [0.03, 1.39, 13.28], [0.13, 3.92, 13.28], [2.89, 1.61, 13.28], [4.17, 5.45, 14.99], [1.41, 0.08, 14.99], [1.6, 2.88, 15.38], [4.36, 2.65, 15.38], [0.07, 4.16, 15.38], [2.83, 1.37, 15.38], [0.15, 4.5, 17.23], [2.91, 1.03, 17.23], [2.55, 4.32, 18.22], [5.3, 1.22, 18.22], [1.3, 2.82, 19.44], [4.06, 2.71, 19.44], [4.06, 5.48, 19.5], [1.3, 0.05, 19.5], [5.3, 3.98, 20.71], [2.55, 1.55, 20.71], [2.91, 3.8, 21.71], [0.15, 1.73, 21.71], [2.83, 4.14, 23.56], [0.07, 1.39, 23.56], [4.36, 5.42, 23.56], [1.6, 0.12, 23.56], [1.41, 2.85, 23.94], [4.17, 2.68, 23.94], [2.79, 1.37, 25.66], [0.03, 4.16, 25.66], [0.13, 1.16, 25.66], [2.89, 4.38, 25.66], [4.21, 2.73, 27.29], [1.43, 2.81, 27.29], [0.08, 1.41, 27.75], [2.84, 4.12, 27.74], [1.52, 0.04, 27.79], [4.29, 5.48, 27.79], [0.09, 1.96, 29.56], [2.86, 3.58, 29.54], [2.87, 2.02, 31.23], [0.11, 4.01, 30.37], [4.3, 3.37, 31.86], [1.43, 3.36, 31.86], [2.87, 4.28, 52.9], [0.09, 1.51, 53.43], [0.11, 1.52, 50.63], [0.1, 4.29, 50.48], [2.87, 1.5, 50.49], [2.88, 4.28, 47.7], [0.12, 1.51, 47.7], [0.12, 1.51, 44.86], [0.12, 4.28, 44.86], [2.88, 1.51, 44.86], [2.88, 4.28, 42.03], [0.12, 1.51, 42.03], [0.12, 1.51, 39.19], [0.12, 4.28, 39.19], [2.88, 1.51, 39.19], [2.88, 4.5, 36.7], [0.11, 1.2, 36.39], [0.11, 2.96, 33.76], [0.11, 0.48, 32.57], [2.87, 1.81, 34.09]], "largest_force_eV_per_A": 0.041}, "notes_on_the_results": {"warnings": ["SrBi₂Ta₂O₉'s bare levels, and so the dipole, are those of its partly filled plane, and may be far from a real surface's. So may the line-up, where the crystals hardly bond.", "The joined cell has rearranged, moving an atom of Cl in CsPbCl₃ by 2.0 Å, and another search could end elsewhere.", "The comparison with measurements had no search of the whole zone, and took every spin–orbit shift from r²SCAN, so it doesn't test how the edges of SrBi₂Ta₂O₉ and CsPbCl₃ are found here."], "why_null": "Values of bare_ionisation_energy_eV, bare_electron_affinity_eV, work_of_separation_J_per_m2, interface_dipole_eV and other_endings that aren't known to be sound are left out."}, "run_times": ["structure search with the learned potential PET-MAD and D3 (76 atoms): 206 s on 16 vCPUs (AMD EPYC).", "r²SCAN+rVV10 potentials and edges of a bulk crystal in our DFT code, 2 runs (5 to 28 atoms): 5 to 16 s each on 16 vCPUs (AMD EPYC).", "HSE06 band edges of a bulk crystal in our DFT code (28 atoms): 33 s on 60 vCPUs (AMD EPYC).", "HSE06 band edges of a bulk crystal in our DFT code (5 atoms): 9 s on 16 vCPUs (AMD EPYC).", "r²SCAN+rVV10 relaxation of a slab in our DFT code, 5 runs (20 to 76 atoms): 51 to 750 s each on 16 vCPUs (Intel Xeon).", "r²SCAN+rVV10 single point of a slab in our DFT code, 5 runs (20 to 76 atoms): 19 to 79 s each on 16 vCPUs (Intel Xeon).", "HSE06 band edges of SrBi₂Ta₂O₉, at listed points and over the zone, in our DFT code (28 atoms): 77 s on 16 vCPUs (AMD EPYC).", "HSE06 band edges of SrBi₂Ta₂O₉ over the zone, without and with spin–orbit coupling, each started from r²SCAN, in our DFT code (28 atoms): 733 s on 16 vCPUs (Intel Xeon).", "HSE06 band edges of CsPbCl₃, at listed points and over the zone, in our DFT code (5 atoms): 10 s on 16 vCPUs (AMD EPYC).", "HSE06 band edges of CsPbCl₃ over the zone, without and with spin–orbit coupling, each started from r²SCAN, in our DFT code (5 atoms): 109 s on 16 vCPUs (Intel Xeon)."]}